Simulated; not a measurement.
{"formula": "Zn(AsF6)2", "space_group": "P-1", "property": "phonon spectrum", "method": {"name": "harmonic phonons by finite displacements in r²SCAN+rVV10", "program": "The DFT code for the forces and phonopy 4.13 for the interpolation, with our own scripts for the force constants and sums", "known_error": "In our tests of r²SCAN on insulators without moments, the highest optical frequency at Γ, without any longitudinal shift, was typically 1.3% from the measured one (91 crystals) and the entropy at 298 K 1.2% (62), with nine in ten within about 6 and 4%, but one soft polar mode was 30% too low."}, "notes": ["The force constants are from frozen waves at 8 distinct wavevectors, on a superlattice that is at least 9 Å across.", "The LO–TO splitting is from Born charges and ε∞ found by perturbation theory with r²SCAN.", "The optical frequencies at Γ are without the shift of the longitudinal modes.", "The sums over the modes are given whether or not the crystal survives to each temperature, and leave out anharmonicity and thermal expansion.", "An instability between the calculated wavevectors could be missed, as could a weak one to a uniform strain.", "The Debye temperature is that of a Debye spectrum with the same mean frequency, and can lie far from the usual one, which rests on the sound waves.", "The dispersion's lines are in the reciprocal axes of the conventional cell, and run from Γ up to the wave that doubles the primitive cell. A point with * is interpolated, which is least sure for the lowest branches, and can make a real mode imaginary. At ζ = 0 the longitudinal modes have their shift for that direction. On a superlattice under 10 Å across, a low mode with * can be off by half or more, as one was in our test of HfVGe.", "Wavevectors q are in the reciprocal axes of the conventional cell.", "The remaining notes are on the crystal's structure and ground state.", "The gap of a halide in r²SCAN+rVV10 is typically 25 to 35% too narrow, by our tests."], "caution": "Some of these results are doubtful; see the notes after them.", "values": {"has_imaginary_modes": false, "highest_frequency_cm-1": 790, "optical_frequencies_at_gamma_cm-1": [80, 88, 94, 100, 105, 111, 131, 140, 179, 180, 182, 202, 241, 243, 252, 260, 265, 285, 343, 348, 348, 356, 358, 370, 371, 371, 383, 386, 396, 413, 470, 482, 503, 517, 601, 649, 728, 730, 736, 739, 750, 772], "highest_longitudinal_frequency_at_gamma_cm-1": 790, "frequencies_at_zone_boundary_cm-1": {"q = (0, 0, 1/2)": [28, 37, 48, 67, 75, 91, 104, 112, 115, 116, 137, 173, 182, 187, 218, 243, 244, 250, 259, 266, 287, 346, 348, 358, 359, 364, 366, 366, 376, 383, 388, 414, 420, 470, 483, 503, 517, 643, 650, 729, 730, 739, 739, 774, 776], "q = (0, 1/2, 1/2)": [55, 70, 77, 81, 85, 100, 106, 109, 117, 123, 142, 147, 179, 182, 212, 248, 254, 260, 262, 275, 284, 344, 346, 358, 358, 363, 363, 377, 379, 386, 398, 399, 418, 477, 499, 507, 567, 602, 610, 732, 735, 750, 753, 762, 773], "q = (1/2, 0, 0)": [59, 67, 75, 86, 87, 99, 104, 104, 109, 127, 140, 148, 177, 190, 211, 254, 256, 260, 260, 262, 274, 343, 351, 351, 358, 360, 369, 371, 384, 387, 403, 408, 412, 482, 495, 513, 547, 607, 616, 732, 735, 745, 746, 767, 774], "q = (0, 1/2, 0)": [62, 65, 73, 74, 94, 101, 107, 108, 118, 119, 135, 152, 179, 184, 221, 247, 252, 259, 260, 278, 284, 342, 343, 357, 360, 361, 362, 374, 377, 390, 393, 400, 421, 476, 498, 507, 564, 606, 609, 731, 736, 743, 751, 758, 786], "q = (1/2, 1/2, 1/2)": [63, 73, 75, 86, 88, 92, 104, 104, 115, 122, 127, 154, 178, 193, 212, 241, 253, 256, 264, 272, 278, 346, 346, 348, 354, 364, 366, 375, 380, 383, 396, 408, 425, 475, 498, 510, 574, 595, 616, 735, 741, 742, 747, 756, 776], "q = (1/2, 0, 1/2)": [63, 71, 73, 88, 88, 98, 101, 101, 115, 116, 139, 154, 181, 186, 212, 246, 258, 260, 262, 264, 279, 341, 350, 352, 357, 360, 368, 372, 380, 387, 400, 412, 413, 481, 495, 514, 550, 607, 616, 731, 736, 742, 746, 771, 772], "q = (1/2, 1/2, 0)": [65, 72, 78, 79, 89, 93, 99, 101, 118, 122, 138, 152, 176, 191, 211, 246, 250, 254, 262, 270, 280, 347, 347, 349, 356, 363, 364, 372, 381, 387, 399, 404, 423, 476, 499, 511, 582, 599, 607, 737, 741, 745, 748, 759, 766]}, "dispersion_cm-1": {"(ζ, 0, 0)": {"ζ = 0": [0, 0, 0, 80, 89, 95, 101, 105, 112, 131, 140, 179, 180, 202, 204, 243, 243, 253, 259, 265, 286, 344, 348, 351, 358, 365, 370, 371, 379, 383, 396, 413, 418, 470, 482, 512, 535, 602, 649, 728, 732, 739, 741, 772, 786], "ζ = 1/4*": [36, 46, 70, 75, 87, 95, 104, 109, 113, 130, 136, 160, 179, 195, 207, 246, 251, 253, 260, 273, 276, 343, 349, 355, 358, 360, 371, 374, 376, 383, 397, 411, 418, 481, 482, 513, 542, 600, 638, 730, 733, 742, 747, 763, 782], "ζ = 1/2": [59, 67, 75, 86, 87, 99, 104, 104, 109, 127, 140, 148, 177, 190, 211, 254, 256, 260, 260, 262, 274, 343, 351, 351, 358, 360, 369, 371, 384, 387, 403, 408, 412, 482, 495, 513, 547, 607, 616, 732, 735, 745, 746, 767, 774]}, "(0, ζ, 0)": {"ζ = 0": [0, 0, 0, 80, 89, 95, 100, 105, 114, 131, 140, 179, 181, 200, 209, 241, 243, 252, 259, 265, 292, 343, 348, 353, 358, 369, 370, 371, 383, 384, 394, 398, 413, 470, 482, 512, 535, 608, 649, 728, 732, 739, 743, 772, 785], "ζ = 1/4*": [40, 41, 69, 77, 86, 95, 105, 108, 115, 122, 140, 159, 183, 190, 218, 243, 248, 254, 260, 274, 287, 342, 346, 355, 360, 362, 368, 375, 378, 391, 394, 396, 417, 474, 489, 508, 549, 602, 636, 730, 734, 743, 745, 764, 786], "ζ = 1/2": [62, 65, 73, 74, 94, 101, 107, 108, 118, 119, 135, 152, 179, 184, 221, 247, 252, 259, 260, 278, 284, 342, 343, 357, 360, 361, 362, 374, 377, 390, 393, 400, 421, 476, 498, 507, 564, 606, 609, 731, 736, 743, 751, 758, 786]}, "(0, 0, ζ)": {"ζ = 0": [0, 0, 0, 80, 90, 95, 100, 105, 112, 131, 140, 179, 180, 182, 212, 241, 243, 255, 259, 265, 287, 346, 348, 356, 358, 362, 370, 371, 371, 383, 389, 413, 421, 470, 482, 503, 517, 643, 649, 728, 730, 739, 739, 772, 778], "ζ = 1/4*": [19, 24, 31, 73, 83, 96, 102, 106, 113, 125, 138, 176, 182, 184, 215, 242, 243, 253, 259, 266, 287, 346, 348, 357, 359, 362, 367, 369, 375, 383, 388, 413, 420, 470, 482, 503, 517, 643, 650, 728, 730, 739, 739, 773, 777], "ζ = 1/2": [28, 37, 48, 67, 75, 91, 104, 112, 115, 116, 137, 173, 182, 187, 218, 243, 244, 250, 259, 266, 287, 346, 348, 358, 359, 364, 366, 366, 376, 383, 388, 414, 420, 470, 483, 503, 517, 643, 650, 729, 730, 739, 739, 774, 776]}}, "density_of_states": {"bin_width_cm-1": 40, "percent_of_modes": [1, 6, 13, 6, 5, 2, 13, 1, 9, 13, 5, 1, 5, 1, 2, 3, 0, 0, 10, 4]}, "mean_frequency_cm-1": 346, "mean_frequency_by_element_cm-1": {"Zn": 179, "As": 347, "F": 360}, "debye_temperature_of_the_mean_frequency_K": 664, "widest_gap_cm-1": 78, "branch_groups": [{"branches": 15, "range_cm-1": [0, 221], "kinetic_energy_percent": {"F": 67, "As": 17, "Zn": 16}}, {"branches": 6, "range_cm-1": [239, 292], "kinetic_energy_percent": {"F": 94}}, {"branches": 12, "range_cm-1": [341, 427], "kinetic_energy_percent": {"F": 82, "As": 16}}, {"branches": 4, "range_cm-1": [470, 583], "kinetic_energy_percent": {"F": 98}}, {"branches": 2, "range_cm-1": [591, 650], "kinetic_energy_percent": {"F": 91}}, {"branches": 6, "range_cm-1": [728, 790], "kinetic_energy_percent": {"F": 78, "As": 21}}], "zero_point_energy_meV_per_atom": 64.4, "vibrational_free_energy_meV_per_atom": {"50 K": 64, "100 K": 62, "200 K": 51, "298 K": 32, "600 K": -61, "1000 K": -240}, "vibrational_entropy_J_per_K_mol_atoms": {"50 K": 2.1, "100 K": 6.3, "200 K": 14.7, "298 K": 21.7, "600 K": 36.7, "1000 K": 48.8}, "isochoric_heat_capacity_J_per_K_mol_atoms": {"50 K": 3.9, "100 K": 8.7, "200 K": 15.6, "298 K": 19.3, "600 K": 23.1, "1000 K": 24.3}, "isochoric_specific_heat_at_298_K_J_per_g_K": 0.652, "mean_on_site_force_constant_N_per_m": {"Zn": 157, "As": 821, "F": 195}, "rms_displacement_along_one_axis_at_298_K_Å": {"Zn": 0.112, "As": 0.103, "F": 0.133}, "rms_displacement_along_one_axis_at_0_K_Å": {"Zn": 0.045, "As": 0.039, "F": 0.064}, "rms_displacement_by_axis_at_298_K_Å": {"Zn": {"a": 0.113, "b": 0.101, "c": 0.122}, "As": {"a": 0.108, "b": 0.096, "c": 0.109}, "F": {"a": 0.136, "b": 0.127, "c": 0.137}}}, "structure": {"cell": {"a": 4.804, "b": 5.192, "c": 8.325, "alpha": 74.56, "beta": 89.83, "gamma": 62.46}, "sites": [["Zn", "1a", 0, 0, 0], ["As", "2i", 0.2598, 0.5072, 0.7388], ["F", "2i", 0.0206, 0.2723, 0.4304], ["F", "2i", 0.0051, 0.7221, 0.8674], ["F", "2i", 0.0758, 0.2701, 0.7987], ["F", "2i", 0.437, 0.7295, 0.7132], ["F", "2i", 0.4753, 0.7338, 0.0648], ["F", "2i", 0.4846, 0.736, 0.3586]], "relaxed_in": "r²SCAN+rVV10", "starting_structure": "a guess, made by putting other elements into another crystal's structure, and relaxing or resizing it with learned potentials"}, "ground_state": {"method": "r²SCAN+rVV10", "program": "dft", "energy_above_hull_meV_per_atom": 0, "magnetic_order": "none"}, "notes_on_the_results": {"notes": ["The zone's boundary is listed only where a wave doubles the cell. The softest mode there has 50% of its kinetic energy on F, 32% on As and 17% on Zn.", "The displacements are rough, since they rest on long waves that slide layers, chains or molecules past one another."]}, "run_times": {"this_property": ["r²SCAN+rVV10 single point, 217 runs: from 7 s (15 atoms, 96 k-points) to 18 s (30 atoms, 48 k-points) on 16 vCPUs, summing to 44 min.", "r²SCAN DFPT permittivity and Born charges with their ground state (15 atoms, 60 k-points, further k-points of its own for the field's response): 21 s on 16 vCPUs (AMD EPYC).", "phonopy, phonon spectrum and thermal properties from given force constants (15 atoms): 8 s on 4 vCPUs (AMD EPYC).", "phonopy, phonon density of states from given force constants (15 atoms): 4 s on 4 vCPUs (AMD EPYC).", "phonopy, phonon dispersion from given force constants (15 atoms): 2 s on 4 vCPUs (AMD EPYC).", "Together these used 12 vCPU-hours."]}}